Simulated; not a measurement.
{"formula": "InHf3F15", "space_group": "R-3c", "property": "phonon spectrum", "method": {"name": "harmonic phonons by finite displacements in r²SCAN", "program": "The DFT code for the forces and phonopy 4.13 for the interpolation, with our own scripts for the force constants and sums", "known_error": "In our tests of r²SCAN on insulators without moments, the highest optical frequency at Γ, without any longitudinal shift, was typically 1.3% from the measured one (91 crystals) and the entropy at 298 K 1.2% (62), with nine in ten within about 6 and 4%, but one soft polar mode was 30% too low."}, "notes": ["The force constants are from frozen waves at 4 distinct wavevectors, on a superlattice that is at least 15 Å across.", "The LO–TO splitting is from Born charges and ε∞ found by perturbation theory with r²SCAN.", "The sums over the modes are given whether or not the crystal survives to each temperature, and leave out anharmonicity and thermal expansion.", "An instability between the calculated wavevectors could be missed, as could a weak one to a uniform strain.", "The Debye temperature is that of a Debye spectrum with the same mean frequency, and can lie far from the usual one, which rests on the sound waves.", "The dispersion's lines are in the reciprocal axes of the conventional cell, and run from Γ up to the wave that doubles the primitive cell. A point with * is interpolated, which is least sure for the lowest branches, and can make a real mode imaginary. At ζ = 0 the longitudinal modes have their shift for that direction. Only the lowest and the highest modes are listed, and … stands for the rest.", "Wavevectors q are in the reciprocal axes of the conventional cell. After ≡ comes the shortest equivalent one.", "The values leave out spin–orbit coupling.", "The remaining notes are on the crystal's structure and ground state.", "The gap of a halide in r²SCAN is typically 25 to 35% too narrow, by our tests."], "structure": {"cell": {"a": 12.065, "c": 11.078}, "sites": [["In", "6a", 0, 0, 0.25], ["Hf", "18e", 0.4302, 0, 0.25], ["F", "18e", 0.7125, 0, 0.25], ["F", "36f", 0.0505, 0.4746, 0.6239], ["F", "36f", 0.0764, 0.1594, 0.1382]], "relaxed_in": "r²SCAN", "starting_structure": "a guess, made by putting other elements into another crystal's structure, and relaxing or resizing it with learned potentials"}, "values": {"has_imaginary_modes": false, "highest_frequency_cm-1": 648, "optical_frequencies_at_gamma_cm-1": [57, 61, 61, 69, 72, 72, 75, 75, 93, 104, 104, 106, 116, 118, 118, 121, 121, 132, 143, 148, 148, 168, 180, 184, 184, 188, 188, 198, 200, 200, 203, 203, 205, 209, 209, 211, 211, 214, 214, 214, 221, 226, 226, 235, 239, 243, 243, 246, 246, 249, 253, 253, 261, 261, 263, 269, 269, 278, 278, 282, 294, 294, 306, 316, 317, 317, 322, 328, 328, 330, 337, 337, 349, 349, 358, 369, 369, 374, 374, 386, 394, 395, 395, 429, 429, 440, 440, 444, 449, 449, 450, 452, 452, 461, 466, 469, 469, 482, 493, 493, 495, 495, 503, 505, 534, 591, 611, 611, 635, 644, 644], "frequencies_at_zone_boundary_cm-1": {"q = (0, 1/2, 1) ≡ (1/2, 1/2, 0)": [24, 61, 65, 66, 81, 85, 89, 99, 105, 106, 107, 112, 119, 119, 125, 126, 127, 134, 136, 136, 142, 144, 150, 151, 152, 156, 157, 164, 168, 169, 170, 177, 179, 190, 190, 193, 196, 209, 212, 212, 217, 218, 224, 225, 233, 237, 238, 243, 248, 249, 250, 257, 257, 260, 264, 264, 271, 276, 281, 284, 288, 292, 293, 295, 300, 301, 301, 308, 310, 310, 325, 329, 336, 336, 338, 345, 350, 355, 370, 373, 374, 375, 393, 395, 397, 401, 409, 429, 430, 433, 440, 444, 447, 452, 459, 459, 461, 468, 471, 471, 473, 473, 479, 486, 499, 499, 576, 593, 619, 622, 630, 637, 638, 648], "q = (1/2, 0, 1/2)": [44, 44, 59, 59, 65, 65, 76, 76, 86, 86, 101, 101, 103, 103, 119, 119, 125, 125, 141, 141, 148, 148, 154, 154, 156, 156, 160, 160, 182, 182, 188, 188, 192, 192, 205, 205, 208, 208, 212, 212, 216, 216, 224, 224, 227, 227, 231, 231, 244, 244, 254, 254, 255, 255, 262, 262, 267, 267, 276, 276, 288, 288, 299, 299, 303, 303, 308, 308, 318, 318, 328, 328, 337, 337, 346, 346, 354, 354, 360, 360, 383, 383, 388, 388, 398, 398, 417, 417, 436, 436, 445, 445, 450, 450, 460, 460, 461, 461, 470, 470, 480, 480, 495, 495, 500, 500, 576, 576, 615, 615, 628, 628, 643, 643], "q = (0, 0, 3/2) ≡ (0, 1, 1/2)": [74, 74, 96, 96, 96, 96, 108, 108, 111, 111, 111, 111, 126, 126, 126, 126, 130, 130, 143, 143, 143, 143, 150, 150, 150, 150, 150, 150, 167, 167, 171, 171, 171, 171, 181, 181, 194, 194, 194, 194, 228, 228, 234, 234, 234, 234, 237, 237, 257, 257, 257, 257, 259, 259, 277, 277, 277, 277, 286, 286, 286, 286, 290, 290, 295, 295, 302, 302, 302, 302, 330, 330, 335, 335, 335, 335, 346, 346, 368, 368, 390, 390, 390, 390, 402, 402, 427, 427, 427, 427, 447, 447, 447, 447, 462, 462, 462, 462, 467, 467, 474, 474, 474, 474, 486, 486, 591, 591, 630, 630, 630, 630, 646, 646]}, "dispersion_cm-1": {"(ζ, 0, 0)": {"ζ = 0": [0, 0, 0, 57, 61, 61, 69, 72, 72, 75, 75, 93, 104, 104, 106, 116, 118, 118, 121, 121, 132, 143, "…", 611, 611, 615, 635, 644, 644], "ζ = 3/4*": [41, 68, 69, 72, 82, 88, 89, 98, 102, 102, 106, 110, 111, 114, 124, "…", 623, 630, 634, 642, 647], "ζ = 3/2": [24, 61, 65, 66, 81, 85, 89, 99, 105, 106, 107, 112, 119, 119, 125, "…", 622, 630, 637, 638, 647]}, "(ζ, ζ, 0)": {"ζ = 0": [0, 0, 0, 57, 61, 61, 69, 72, 72, 75, 75, 93, 104, 104, 106, 116, 118, 118, 121, 121, 132, 143, "…", 611, 611, 615, 635, 644, 644], "ζ = 1/3*": [28, 46, 66, 74, 75, 76, 79, 87, 93, 98, 106, 107, 110, 110, 112, "…", 625, 627, 629, 643, 647], "ζ = 1/2": [24, 61, 65, 66, 81, 85, 89, 99, 105, 106, 107, 112, 119, 119, 125, "…", 622, 630, 637, 638, 647]}, "(0, 0, ζ)": {"ζ = 0": [0, 0, 0, 57, 61, 61, 69, 72, 72, 75, 75, 93, 104, 104, 106, 116, 118, 118, 121, 121, 135, 143, 148, 148, "…", 591, 611, 611, 612, 635, 644, 644], "ζ = 3/4*": [47, 66, 66, 70, 78, 78, 89, 89, 90, 101, 101, 102, 107, 107, 111, 111, 118, 125, 135, 135, 141, 141, 155, "…", 586, 615, 615, 626, 640, 640, 642], "ζ = 3/2": [74, 74, 96, 96, 96, 96, 108, 108, 111, 111, 111, 111, 126, 126, 126, 126, 130, 130, 143, 143, 143, 143, 150, 150, 150, 150, 151, 151, 167, 167, 171, 171, 171, 171, 181, 181, 194, 194, 194, 194, 228, 228, 234, 234, 234, 234, "…", 474, 474, 474, 474, 486, 486, 591, 591, 630, 630, 630, 630, 646, 646]}}, "density_of_states": {"bin_width_cm-1": 40, "percent_of_modes": [1, 5, 9, 8, 10, 10, 10, 10, 7, 6, 4, 10, 4, 0, 2, 4, 2]}, "mean_frequency_cm-1": 293, "mean_frequency_by_element_cm-1": {"In": 192, "Hf": 179, "F": 322}, "debye_temperature_of_the_mean_frequency_K": 562, "widest_gap_cm-1": 29, "branch_groups": [{"branches": 106, "range_cm-1": [0, 505], "kinetic_energy_percent": {"F": 78, "Hf": 17}}, {"branches": 2, "range_cm-1": [534, 595], "kinetic_energy_percent": {"F": 97}}, {"branches": 6, "range_cm-1": [611, 648], "kinetic_energy_percent": {"F": 96}}], "zero_point_energy_meV_per_atom": 54.5, "vibrational_free_energy_meV_per_atom": {"50 K": 54, "100 K": 52, "200 K": 42, "298 K": 22, "600 K": -76, "1000 K": -262}, "vibrational_entropy_J_per_K_mol_atoms": {"50 K": 1.6, "100 K": 5.8, "200 K": 15.0, "298 K": 22.7, "600 K": 38.4, "1000 K": 50.7}, "isochoric_heat_capacity_J_per_K_mol_atoms": {"50 K": 3.4, "100 K": 9.4, "200 K": 17.2, "298 K": 20.7, "600 K": 23.7, "1000 K": 24.5}, "isochoric_specific_heat_at_298_K_J_per_g_K": 0.42, "mean_on_site_force_constant_N_per_m": {"In": 338, "Hf": 435, "F": 141}, "rms_displacement_along_one_axis_at_298_K_Å": {"In": 0.069, "Hf": 0.06, "F": 0.108}, "rms_displacement_along_one_axis_at_0_K_Å": {"In": 0.033, "Hf": 0.027, "F": 0.061}, "rms_displacement_by_axis_at_298_K_Å": {"In": {"c": 0.074, "perpendicular to c": 0.067}, "Hf": {"c": 0.055, "perpendicular to c": 0.062}, "F": {"c": 0.105, "perpendicular to c": 0.109}}}, "ground_state": {"method": "r²SCAN", "program": "dft", "energy_above_hull_meV_per_atom": 0, "magnetic_order": "none"}, "notes_on_the_results": {"notes": ["The optical frequencies at Γ are without the shift of the longitudinal modes, which takes none above the highest.", "The zone's boundary is listed only where a wave doubles the cell. The softest mode there has 57% of its kinetic energy on F, 32% on Hf and 11% on In. F moves furthest."]}, "run_times": {"this_property": ["r²SCAN single point (38 atoms, 24 k-points): 38 s on 4 vCPUs (Intel Xeon).", "r²SCAN single point, 91 runs: from 10 s (38 atoms, 24 k-points) to 1.9 min (76 atoms, 12 k-points) on 16 vCPUs, summing to 52 min.", "r²SCAN DFPT permittivity and Born charges with their ground state (38 atoms, 3×3×3 k-mesh, further k-points of its own for the field's response): 23 s on 16 vCPUs (Intel Xeon).", "phonopy, phonon spectrum and thermal properties from given force constants (38 atoms): 6 s on 4 vCPUs (AMD EPYC).", "phonopy, phonon density of states from given force constants (38 atoms): 2 s on 4 vCPUs (AMD EPYC).", "phonopy, phonon dispersion from given force constants (38 atoms): 2 s on 4 vCPUs (AMD EPYC).", "Together these used 14 vCPU-hours."]}}